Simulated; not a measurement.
{"property": "ideal tensile strength", "host": "ZnSe", "host_structure": "zinc-blende", "load": "tension along [1 1 0]", "series": ["Ideal strengths of zinc-blende ZnSe", "The ideal strength of zinc-blende crystals in tension along [1 1 0]"], "definition": "The crystal is stretched along [1 1 0], which is z, with its atoms and the other five stresses relaxed. The x axis is along [0 0 1]. The ideal strength is the first peak of the true stress against the engineering strain, along a path that keeps the cell's periodicity and the symmetry that the load leaves. It is an upper bound for a crystal with no defects, and real ones usually fail far below it.", "method": "r²SCAN, PBEsol and RPBE each relaxed the crystal and followed its own path, in VASP 6.6.1 (a patched build), in a cell of 2 atoms with 5,832 k-points and Gaussian smearing of 0.1 eV. All values are from plane waves to 600 eV and the PAW datasets Zn_GW and Se_GW. Stresses were corrected for the basis's Pulay stress. An optimiser of ours relaxed whatever the load's symmetry leaves free, until what was left should change the stress by about 1% or 0.02 GPa, though a point, even the peak, can be some 6% high where the crystal is about to give way. The highest point was then nudged, within that symmetry, and relaxed again more tightly. A fall of under 2% or 0.03 GPa isn't counted as a peak. The peak is the highest calculated point, so its strain can be off by half a step, and its stress can be about 2% low. HSE06 is a single point at r²SCAN's peak, on 125 k-points. Its stress is the slope of its energy along that path, with r²SCAN's change to the finer mesh added, so it only estimates its own peak. The runs had no spin. r²SCAN's path was tested near its highest stress, and further back if it was unstable there. The test took the phonons by finite displacements (Phonopy), at the 16 wavevectors of a supercell of 32 atoms with 64 k-points, and long waves in every direction from the elastic constants under that stress. It misses instabilities at other wavevectors, and any that has healed by that strain. Wavevectors are in the conventional cell's reciprocal vectors. Gaps are those on the k-mesh. There is no spin–orbit coupling, zero-point motion or temperature.", "known_errors": "On the cases calculated so far, the main method missed its check against published measurements, most of them taken from abstracts or at second hand: the limit in tension should be at least the strength of the best whiskers, nanowires and sheets, and was 2.4 times that at the median of 31 axes. But it was over 10% below in 5, mostly fcc metals along [1 1 0], whose measurements are themselves doubtful. Over all, the order was right in 84% of the pairs whose measurements differ by over 30%. In a sample of cases, a finer k-mesh with less smearing moved most peaks by under 1%, but several metals' by up to 7%. Where a curve pauses, the mesh can also decide whether that pause counts as the first peak, and so change the value severalfold. Single points in a second code, our DFT code, on the same structures gave most peak stresses within 2%, and all over 1 GPa within 6%. Where PBEsol's peak was estimated in the same way as HSE06's, as a test, it missed that functional's own by 1% at the median, but by over 10% in a few cases.", "peak_stress_GPa": {"r2SCAN": 9.8, "PBEsol": 9.58, "RPBE": 7.83, "HSE06": 9.99}, "agreement": "The methods span 2.16 GPa, or 23% of their mean size.", "strain_at_the_peak_percent": {"r2SCAN": 27.5, "PBEsol": 25.0, "RPBE": 25.0}, "how_the_path_ends": {"r2SCAN, PBEsol and RPBE": "The stress passes through a smooth peak."}, "earlier_instability": "In r²SCAN no tested phonon or long wave is clearly unstable at a strain of 22.5%, where the stress is 98% of its highest.", "peak_stress_over_modulus_under_this_load_r2SCAN": 0.12, "unstrained_crystal": {"space_group": "F-43m (216)", "conventional_cell_to_which_the_indices_refer": {"r2SCAN": {"a_ang": 5.668}, "PBEsol": {"a_ang": 5.637}, "RPBE": {"a_ang": 5.811}}, "modulus_under_this_load_from_the_elastic_constants_r2SCAN_GPa": 82, "the_same_from_a_parabola_through_the_path's_first_three_points_r2SCAN_GPa": 83, "structure_r2SCAN": {"cell_ang": [[2.834, -2.004, 2.004], [2.834, 2.004, 2.004], [0.0, 0.0, 4.008]], "atoms_ang": ["Zn 0.000 0.000 0.000", "Se 1.417 0.000 2.004"]}}, "path_r2SCAN": {"columns": ["strain_percent", "stress_GPa", "energy_meV_per_atom", "volume_change_percent", "strain_along_x_percent", "strain_along_y_percent", "the_Zn–Se_bond_that_stretches_most_ang", "gap_eV"], "rows": ["0.0 | -0.01 | 0.0 | 0.0 | 0.0 | 0.0 | 2.454 | 1.85", "1.0 | 0.8 | 0.6 | 0.4 | -0.6 | 0.0 | 2.461 | 1.8", "2.5 | 1.94 | 3.6 | 1.0 | -1.5 | 0.0 | 2.47 | 1.74", "5.0 | 3.67 | 13.6 | 1.9 | -3.1 | 0.1 | 2.49 | 1.63", "7.5 | 5.18 | 28.9 | 2.7 | -4.7 | 0.2 | 2.511 | 1.54", "10.0 | 6.44 | 48.7 | 3.3 | -6.4 | 0.3 | 2.534 | 1.48", "12.5 | 7.5 | 71.9 | 3.9 | -8.2 | 0.6 | 2.56 | 1.44", "15.0 | 8.31 | 97.7 | 4.3 | -10.0 | 0.8 | 2.587 | 1.42", "17.5 | 8.95 | 125.4 | 4.5 | -11.8 | 0.9 | 2.615 | 1.4", "20.0 | 9.35 | 154.0 | 4.6 | -13.8 | 1.1 | 2.644 | 1.38", "22.5 | 9.61 | 183.2 | 4.5 | -15.7 | 1.2 | 2.673 | 1.34", "25.0 | 9.76 | 212.2 | 4.3 | -17.6 | 1.2 | 2.704 | 1.27", "27.5 | 9.8 | 240.8 | 4.0 | -19.4 | 1.2 | 2.735 | 1.2", "30.0 | 9.7 | 268.7 | 3.4 | -21.4 | 1.2 | 2.765 | 1.06", "32.5 | 9.59 | 295.6 | 2.8 | -23.1 | 0.9 | 2.797 | 0.96", "35.0 | 9.4 | 321.3 | 2.0 | -24.7 | 0.4 | 2.828 | 0.84"]}, "tests_of_stability_r2SCAN": {"columns": ["strain_percent", "lowest_phonon", "stiffness_of_the_softest_long_wave_GPa"], "rows": ["22.5 | 0.30 THz at q = (0, 0, 1) | 2.1"]}, "path_PBEsol_strain_percent_and_stress_GPa": "0.0 0.0; 1.0 0.78; 2.5 1.89; 5.0 3.57; 7.5 5.06; 10.0 6.35; 12.5 7.42; 15.0 8.22; 17.5 8.83; 20.0 9.25; 22.5 9.52; 25.0 9.58; 27.5 9.53; 30.0 9.31", "path_RPBE_strain_percent_and_stress_GPa": "0.0 0.02; 1.0 0.69; 2.5 1.65; 5.0 3.12; 7.5 4.36; 10.0 5.42; 12.5 6.24; 15.0 6.88; 17.5 7.32; 20.0 7.61; 22.5 7.78; 25.0 7.83; 27.5 7.78; 30.0 7.65", "at_the_highest_stress_r2SCAN": {"space_group": "Imm2 (44)", "stresses_xx_yy_zz_yz_xz_xy_GPa_tension_positive": [0.01, -0.01, 9.8, 0.0, 0.0, 0.0], "bonds_in_the_cell_with_their_lengths_unstrained_and_here_ang": ["2 Zn–Se: 2.45 to 2.73", "2 Zn–Se: 2.45 to 2.41"], "structure": {"cell_ang": [[2.284, -2.028, 2.555], [2.284, 2.028, 2.555], [0.0, 0.0, 5.11]], "atoms_ang": ["Zn 0.083 0.000 0.000", "Se 1.059 0.000 2.555"]}}, "gaps_there_on_HSE06's_mesh_eV": {"HSE06": 1.61, "r2SCAN": 1.23}, "run_times": ["r²SCAN relaxation of the crystal, in VASP (2 atoms): 161 s on 16 vCPUs (AMD EPYC).", "r²SCAN relaxations along the path, in VASP, 2 runs (2 atoms): 1,136 to 1,245 s each on 16 vCPUs (AMD EPYC).", "HSE06 single point at the peak, in VASP (2 atoms): 217 s on 32 vCPUs (AMD EPYC).", "r²SCAN single point at the peak, in VASP (2 atoms): 18 s on 16 vCPUs (AMD EPYC).", "r²SCAN phonons and stiffness of the unstrained crystal, in VASP (32 atoms): 2,553 s on 32 vCPUs (AMD EPYC).", "r²SCAN phonons and stiffness of the strained crystal, in VASP (32 atoms): 4,661 s on 32 vCPUs (AMD EPYC).", "PBEsol relaxation of the crystal, in VASP (2 atoms): 54 s on 16 vCPUs (AMD EPYC).", "PBEsol relaxations along the path, in VASP (2 atoms): 773 s on 16 vCPUs (Intel Xeon).", "RPBE relaxation of the crystal, in VASP (2 atoms): 46 s on 16 vCPUs (Intel Xeon).", "RPBE relaxations along the path, in VASP (2 atoms): 666 s on 16 vCPUs (Intel Xeon)."]}